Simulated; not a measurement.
{"property": "segregation of a dopant, solute or vacancy to a planar fault", "host": "GaN", "host_structure": "zinc-blende", "fault": "intrinsic stacking fault on (1 1 1)", "guest": "Sn on a site of Ga, at a charge of +1", "series": ["Guests on sites of Ga at the intrinsic stacking fault on (1 1 1) in zinc-blende GaN"], "definition": "A segregation energy is that of the cell with the guest at a site, less that with it at the reference, 10.1 Å from the fault's middle. A negative one means that the fault binds the guest. The cell has a uniform background of opposite charge, and no free carriers. The record is for this charge alone, which needn't be the stable one. The fault is polar: in r²SCAN an electron's potential energy steps by +0.177 eV across it, as the height rises towards the cation face. So a positive guest lies 0.177 eV higher anywhere below the fault, until free carriers screen the step. Its energies are shifted to count from the crystal on the other side, with the repeated cell's own field taken out. Every method takes r²SCAN's step, so they agree more than they otherwise would.", "method": "r²SCAN, with plane waves and PAW, in a fixed periodic cell of 192 sites, in which the faults lie 21 Å apart and the guest 11.0 Å from its images. The learned potential PET-MAD, which knows no charge, relaxed 24 starts, with the guest or its neighbours pushed off each site. r²SCAN relaxed every atom, from each ideal site, shaken and without symmetry. The plane waves faded out smoothly about a cutoff of 510 eV, with Gaussian smearing of 0.01 eV, and energies are taken to zero width. The k-mesh was 2×2×1, shifted off Γ. The DFT code's search for lower electronic states ran on each final structure, and included magnetic ones. HSE06 and PBEsol repeated the main sites as single points on r²SCAN's structures, at 480 and 480 eV. The structures were scaled by 1.000 for PBEsol, which brings the pure host to that functional's own volume. There is no spin–orbit coupling, and no vibration or temperature. Neighbours are listed out to 2.38 Å, or to 1.22 times the nearest one's distance if that is more.", "known_errors": "No segregation energy has been checked against a measurement. Wider or longer cells moved ten guests' energies by 0.003 eV (3%) on average, and at most by 0.019. A search with about three times the starts, and harder shakes, changed one of 32 cases drawn at random by over 0.01 eV: an interstitial H, by 0.08. None of those guests had a lone pair.", "segregation_energy_on_the_site_nearest_the_fault's_middle_eV": {"r2SCAN": 0.07, "HSE06": 0.076, "PBEsol": 0.069}, "agreement": "The methods agree on the sign. They span 0.007, or 10% of their mean size.", "lowest_site_near_the_fault": {"height_ang": 2.92, "segregation_energy_eV": {"r2SCAN": -0.007, "HSE06": -0.01, "PBEsol": -0.004}}, "sites": [{"height_ang": 0.32, "segregation_energy_eV": {"r2SCAN": 0.07, "HSE06": 0.076, "PBEsol": 0.069}, "r2SCAN": {"without_the_guest": {"stacking": "hexagonal", "neighbours_ang": "4 N at 1.947", "bader_charge_e": 1.67}, "neighbours_ang": "4 N at 2.045", "move_off_the_site_ang": 0.01, "bader_charge_e": 2.05, "gap_on_a_mesh_that_misses_the_band_edges_eV": 2.89}}, {"height_ang": -2.27, "segregation_energy_eV": {"r2SCAN": 0.164, "HSE06": 0.172, "PBEsol": 0.159}, "r2SCAN": {"without_the_guest": {"stacking": "hexagonal", "neighbours_ang": "4 N at 1.948", "bader_charge_e": 1.66}, "neighbours_ang": "4 N at 2.046", "move_off_the_site_ang": 0.0, "bader_charge_e": 2.04, "gap_on_a_mesh_that_misses_the_band_edges_eV": 2.81}}, {"height_ang": 2.92, "segregation_energy_eV": {"r2SCAN": -0.007, "HSE06": -0.01, "PBEsol": -0.004}, "r2SCAN": {"without_the_guest": {"stacking": "cubic", "neighbours_ang": "4 N at 1.947", "bader_charge_e": 1.66}, "neighbours_ang": "3 N at 2.044, 1 N at 2.050", "move_off_the_site_ang": 0.01, "bader_charge_e": 2.05, "gap_on_a_mesh_that_misses_the_band_edges_eV": 2.91}}, {"height_ang": -4.87, "segregation_energy_eV": {"r2SCAN": 0.177}, "r2SCAN": {"without_the_guest": {"stacking": "cubic", "neighbours_ang": "4 N at 1.948", "bader_charge_e": 1.66}, "neighbours_ang": "4 N at 2.046", "move_off_the_site_ang": 0.0, "bader_charge_e": 2.03, "gap_on_a_mesh_that_misses_the_band_edges_eV": 2.74}}, {"height_ang": 8.11, "segregation_energy_eV": {"r2SCAN": -0.001}, "r2SCAN": {"without_the_guest": {"stacking": "cubic", "neighbours_ang": "4 N at 1.948", "bader_charge_e": 1.66}, "neighbours_ang": "4 N at 2.046", "move_off_the_site_ang": 0.0, "bader_charge_e": 2.03, "gap_on_a_mesh_that_misses_the_band_edges_eV": 2.8}}, {"height_ang": -10.06, "role": "the reference", "stands_at_eV": 0.177, "r2SCAN": {"without_the_guest": {"stacking": "cubic", "neighbours_ang": "4 N at 1.948", "bader_charge_e": 1.66}, "neighbours_ang": "4 N at 2.046", "move_off_the_site_ang": 0.0, "bader_charge_e": 2.03, "gap_on_a_mesh_that_misses_the_band_edges_eV": 2.75}}], "clean_fault_r2SCAN": {"energy_mJ_per_m2": -52.3, "expansion_along_the_normal_ang": -0.007, "volume_for_each_site_ang3": 11.38}, "perfect_crystal_r2SCAN": {"space_group": "F-43m (216)", "unstrained_cell_to_which_the_indices_refer": {"a_ang": 4.499, "b_ang": 4.499, "c_ang": 4.499, "alpha": 90.0, "beta": 90.0, "gamma": 90.0}, "bulk_modulus_at_fixed_shape_and_sites_GPa": 196, "unstrained_gap_eV": 2.18}, "structures_r2SCAN": {"about": "The atoms are those nearest the guest, in Å from it, with z along the fault's normal.", "cell_ang": [[9.543, -5.51, 0.0], [0.0, 11.019, 0.0], [0.0, 0.0, 20.771]], "at_a_height_of_0.32_ang": ["Sn 0.000 0.000 0.000", "N -1.671 -0.965 -0.674", "N 0.000 1.929 -0.674", "N 1.671 -0.964 -0.674", "N 0.000 0.000 2.048", "N 0.000 0.000 -3.214", "Ga 1.621 2.798 0.013", "Ga 3.234 0.005 0.013", "Ga -1.613 -2.803 0.013", "Ga 1.613 -2.803 0.013", "Ga -3.234 0.005 0.013", "Ga -1.621 2.798 0.013", "Ga -1.615 -0.933 -2.643", "Ga 0.000 1.865 -2.643", "Ga 1.616 -0.933 -2.643", "Ga -1.625 -0.938 2.646", "Ga 0.000 1.877 2.646", "Ga 1.625 -0.938 2.646"], "at_the_reference": ["Sn 0.000 0.000 0.000", "N 1.670 0.964 -0.683", "N 0.000 -1.928 -0.683", "N -1.670 0.964 -0.683", "N 0.000 0.000 2.048", "Ga 1.610 2.805 0.007", "Ga 3.234 -0.008 0.007", "Ga -1.624 -2.797 0.007", "Ga 1.624 -2.797 0.007", "Ga -3.234 -0.008 0.007", "Ga -1.610 2.805 0.007", "Ga 1.611 0.930 -2.656", "Ga -1.626 -0.939 2.644", "Ga 1.626 -0.939 2.644", "Ga 0.000 -1.861 -2.656", "Ga 0.000 1.878 2.644", "Ga -1.611 0.930 -2.656"]}, "run_times": ["r²SCAN relaxation of the perfect crystal, in the DFT code (2 atoms): 8 s on 8 vCPUs (AMD EPYC).", "r²SCAN relaxation of a fault, with single points of it and of the perfect crystal, in the DFT code, 2 runs (16 to 34 atoms): 32 to 112 s each on 16 vCPUs (AMD EPYC).", "a search of a guest's sites and forms on the learned potential PET-MAD (192 atoms): 149 s on 16 vCPUs (AMD EPYC).", "r²SCAN runs of the wide cell without a guest, in the DFT code, 2 runs (192 atoms): 33 to 72 s each on 16 vCPUs (AMD EPYC, Intel Xeon).", "r²SCAN relaxation and single point of a guest at one site, in the DFT code, 6 runs (192 atoms): 215 to 500 s each on 16 vCPUs (AMD EPYC, Intel Xeon).", "HSE06 single points on r²SCAN's structures, in the DFT code (192 atoms): 68 s on one H100.", "PBEsol search for the perfect crystal's volume, in the DFT code (2 atoms): 4 s on 8 vCPUs (AMD EPYC).", "PBEsol single points on r²SCAN's structures, in the DFT code, 4 runs (192 atoms): 110 to 401 s each on 16 vCPUs (AMD EPYC, AMD EPYC 9755, Intel Xeon, Intel Xeon Platinum 8259CL)."]}